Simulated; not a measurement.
{"material": "Pnma LaScO₃(100) on F-43m BP(110)", "family": "junctions of semiconductors and insulators", "design": {"substrate": "BP", "film": "LaScO3", "fit": 1}, "method": "One abrupt interface between two stoichiometric slabs in vacuum, at 0 K, with the film strained to the substrate. Indices are on the axes of each space group's standard setting. Each crystal was relaxed beforehand in r²SCAN+rVV10 in VASP. The learned potential PET-MAD ranked its faces and endings, and with D3 chose the arrangement, and but for magnetic metals and some other magnets set the film's thinning and inner displacements and each slab's far face, which DFT holds as they are. r²SCAN+rVV10 in our DFT code (PAW, 480 eV, dipole correction) relaxed up to 6 Å on each side of the interface, and the same atoms of each slab alone, for up to three pairs of endings. The values are those of the pair with the highest work of separation less the cost of its two cuts, which is the potential's less what the bare slabs gain in DFT. Band edges are those of the unstrained bulk crystals in HSE06, plus any spin–orbit shift from r²SCAN in VASP, lined up by the atoms' potentials in each slab's middle, and followed to the interface along any field there.", "check_against_measurements": {"summary": "The valence offsets were compared with published measurements on 103 pairs, whatever face was measured, and the conduction offsets on 40, many of them derived from measured gaps. They were 0.91 and 0.93 eV off (root mean square). Half of the valence offsets were within 0.38 eV, but 19 missed by over 1 eV, and the worst by 3.9 eV. Sorted afterwards, those with a face that is said to be made neutral by a partly filled plane, or with a warning of a field, did no better than predicting no change, and those with a gap of over 6 eV were about 1.2 eV off. The work and the dipole are unchecked. About a fifth of the library was added after this comparison: most of its magnets, ordered alloys and semimetals, every crystal of over 24 atoms, and those with Pr, Nd or a noble gas.", "properties": {"valence offset": {"bar": "missed, with a mean error in a change of 0.92 eV, against a bar of 0.35 and 1.76 for predicting no change", "least_change_taken_as_resolved": "0.95 eV"}, "conduction offset": {"bar": "missed, with a mean error in a change of 0.70 eV, against a bar of 0.35 and 1.42 for predicting no change", "least_change_taken_as_resolved": "0.95 eV"}}}, "known_limit": "Our DFT code often warns that a k-mesh, which is shifted off Γ, lacks the crystal's symmetry. For 107 bulk crystals with that warning, the HSE06 gaps were within 0.1 eV of VASP's. Its effect on the slabs is untested.", "warnings": ["Nothing tests how far the two crystals would react in time, or whether this interface could be grown. Other faces, endings or oxygen contents can give very different values."], "caution": "Some of these results are doubtful; see the notes after them.", "substrate": {"formula": "BP", "space_group": "F-43m", "lattice_lengths_A": [4.527, 4.527, 4.527], "face": "(110)", "cells_in_the_ending": 1, "outer_planes_before_relaxing": "BP, BP at 1.6 Å", "on_the_relaxed_bare_face": "each element's outermost atom lies at a depth of 0.0 Å for P and 0.5 Å for B", "hse06_gap_eV": 1.95, "r2scan_rvv10_gap_without_spin_orbit_coupling_eV": 1.38, "spin_orbit_coupling_included": false, "bare_ionisation_energy_eV": 6.09, "bare_electron_affinity_eV": 4.14}, "film": {"formula": "LaScO3", "space_group": "Pnma", "lattice_lengths_A": [5.786, 8.083, 5.672], "face": "(100)", "cells_in_the_ending": 1, "outer_planes_before_relaxing": "O₂, LaSc₂O at 1.1 Å, LaO at 1.4 Å, O₂ at 2.4 Å", "on_the_relaxed_bare_face": "each element's outermost atom lies at a depth of 0.0 Å for O, 0.6 Å for La and 0.9 Å for Sc", "note": "The lattice lengths are the unstrained crystal's, and the bare levels the strained film's.", "hse06_gap_eV": 5.84, "r2scan_rvv10_gap_without_spin_orbit_coupling_eV": 4.51, "spin_orbit_coupling_included": true, "bare_ionisation_energy_eV": 7.01, "bare_electron_affinity_eV": 1.17}, "fit": "1 cell of LaScO₃(100) on 3 of BP(110), with [001] along [1-1-2], in 43.5 Å² and 154 atoms; the film is strained by −2.3% and −3.0% in the plane and +2.3% along its normal", "values": {"valence_offset_eV": -3.04, "conduction_offset_eV": 0.85, "work_of_separation_J_per_m2": 1.81, "shortest_distance_across_A": 1.47, "interface_dipole_eV": -2.12, "alignment": "straddling (type I), with the lower conduction edge in BP and the higher valence edge in BP"}, "standard_errors": {}, "definitions": {"valence_offset_eV": "The film's valence edge less the substrate's.", "conduction_offset_eV": "The film's conduction edge less the substrate's.", "work_of_separation_J_per_m2": "The energy to part the interface into two relaxed slabs, with the film still strained.", "shortest_distance_across_A": "The shortest distance between an atom of the substrate and one of the film.", "interface_dipole_eV": "How far joining raises the film's levels against the substrate's, from where a common vacuum level puts them."}, "search": ["the learned potential PET-MAD, with D3's dispersion, relaxed 32 placings, and has a work of separation of 1.89 J/m² for this one", "BP ends, before relaxing and in one cell of its face, in BP, BP at 1.6 Å", "LaScO₃ ends, before relaxing and in one cell of its face, in O₂, LaSc₂O at 1.1 Å, LaO at 1.4 Å, O₂ at 2.4 Å"], "other_endings": [], "bonding": "shortest distance across 1.47 Å (O–B, the film's atom first); contacts within 1.17 times their covalent radii and 0.7 Å of both atoms' shortest: O–B 4.6 per nm² at 1.47–1.48 Å, Sc–P 4.6 per nm² at 2.65–2.82 Å, La–P 4.6 per nm² at 2.83–3.22 Å", "structure": {"cell_A": [[3.201, 4.527, 0.0], [-6.402, 4.527, 0.0], [0.0, 0.0, 56.0]], "symbols": "B P B P B P B P B P B P B P B P B P B P B P B P B P B P B P B P B P B P B P B P B P B P B P B P B P B P B P B P B P B P B P B P B P B P B P B P B P B P B P B P B P B P O O La O Sc Sc O La O O O O La O Sc Sc O La O O O O La O Sc Sc O La O O O O La O Sc Sc O La O O O O La O Sc Sc O La O O O O La O Sc Sc O La O O O O La O Sc Sc O La O O", "substrate_atoms": 84, "positions_from_the_learned_potential_A": [[-1.6, 6.56, 7.45], [-3.2, 5.61, 6.98], [-3.2, 4.53, 8.69], [-4.8, 3.43, 8.72], [-1.6, 6.79, 10.33], [-3.2, 5.66, 10.31], [-3.2, 4.53, 11.92], [-1.6, 7.92, 11.92], [-1.6, 6.79, 13.52], [-3.2, 5.66, 13.52], [-3.2, 4.53, 15.12], [-4.8, 3.4, 15.12], [-1.6, 6.79, 16.72], [-3.2, 5.66, 16.72], [-3.2, 4.53, 18.32], [-4.8, 3.4, 18.32], [-1.6, 6.79, 19.92], [-3.2, 5.66, 19.92], [-3.2, 4.53, 21.52], [-4.8, 3.4, 21.52], [-1.6, 6.79, 23.1], [-3.2, 5.66, 23.11], [-3.21, 4.52, 24.71], [-1.61, 7.92, 24.67], [-1.59, 6.75, 26.22], [-3.21, 5.71, 26.31], [-3.2, 4.29, 27.56], [-1.62, 7.9, 27.74], [-4.8, 6.56, 7.45], [0.0, 1.09, 6.98], [0.0, 0.0, 8.69], [1.6, 3.43, 8.72], [-4.8, 6.79, 10.33], [0.0, 1.13, 10.31], [0.0, 0.0, 11.92], [1.6, 3.4, 11.92], [1.6, 2.26, 13.52], [-0.0, 1.13, 13.52], [0.0, 0.0, 15.12], [1.6, 3.4, 15.12], [1.6, 2.26, 16.72], [-0.0, 1.13, 16.72], [0.0, 0.0, 18.32], [1.6, 3.4, 18.32], [1.6, 2.26, 19.92], [-0.0, 1.13, 19.92], [0.0, 0.0, 21.52], [1.6, 3.4, 21.52], [1.6, 2.27, 23.13], [0.0, 1.14, 23.13], [0.01, 0.02, 24.75], [1.61, 3.4, 24.74], [1.59, 2.32, 26.38], [0.01, 1.17, 26.36], [-6.34, 4.56, 27.97], [1.62, 3.42, 28.04], [-1.6, 2.03, 7.45], [0.0, 5.61, 6.98], [0.0, 4.53, 8.69], [-1.6, 3.43, 8.72], [-1.6, 2.26, 10.33], [0.0, 5.66, 10.31], [-0.0, 4.53, 11.92], [-1.6, 3.4, 11.92], [-1.6, 2.26, 13.52], [-0.0, 5.66, 13.52], [-0.0, 4.53, 15.12], [-1.6, 3.4, 15.12], [-1.6, 2.26, 16.72], [-0.0, 5.66, 16.72], [-0.0, 4.53, 18.32], [-1.6, 3.4, 18.32], [-1.6, 2.26, 19.92], [-0.0, 5.66, 19.92], [-0.0, 4.53, 21.52], [-1.6, 3.4, 21.52], [-1.6, 2.26, 23.13], [-0.0, 5.65, 23.13], [0.0, 4.51, 24.73], [-1.61, 3.39, 24.73], [-1.61, 2.23, 26.32], [-0.01, 5.63, 26.32], [-0.07, 4.6, 28.02], [-1.62, 3.31, 27.96], [-0.54, 5.74, 49.02], [-3.55, 7.86, 49.02], [1.61, 5.18, 48.38], [-3.46, 4.81, 48.46], [-4.6, 6.43, 48.06], [-1.55, 4.28, 48.06], [0.24, 3.25, 48.07], [-1.54, 7.52, 47.9], [-2.18, 2.55, 46.92], [0.4, 0.73, 46.92], [-1.24, 5.19, 46.32], [-3.83, 7.02, 46.32], [-0.02, 2.88, 45.51], [-4.44, 3.42, 45.39], [-3.14, 8.64, 45.18], [0.05, 6.38, 45.18], [1.33, 4.78, 45.01], [-3.12, 5.28, 44.82], [-1.87, 2.96, 43.98], [0.67, 1.16, 43.98], [-0.92, 5.69, 43.41], [-3.47, 7.48, 43.41], [1.68, 5.28, 42.53], [-3.48, 4.78, 42.42], [-4.76, 6.36, 42.22], [-1.56, 4.1, 42.22], [0.36, 3.42, 42.01], [-1.6, 7.44, 41.9], [-2.19, 2.5, 41.02], [0.35, 0.7, 41.02], [-1.25, 5.23, 40.46], [-3.79, 7.03, 40.46], [0.0, 2.91, 39.57], [-4.44, 3.42, 39.46], [-3.16, 8.62, 39.25], [0.04, 6.36, 39.26], [1.32, 4.78, 39.05], [-3.12, 5.28, 38.95], [-1.87, 2.96, 38.06], [0.67, 1.16, 38.06], [-0.92, 5.69, 37.49], [-3.47, 7.48, 37.49], [1.68, 5.28, 36.61], [-3.48, 4.78, 36.5], [-4.76, 6.36, 36.3], [-1.56, 4.1, 36.3], [0.36, 3.42, 36.09], [-1.6, 7.44, 35.99], [-2.19, 2.5, 35.1], [0.35, 0.7, 35.1], [-1.27, 5.24, 34.6], [-3.85, 7.04, 34.52], [0.03, 2.9, 33.52], [-4.47, 3.36, 33.54], [-3.16, 8.62, 33.39], [0.03, 6.31, 33.44], [1.36, 4.81, 33.17], [-3.17, 5.29, 33.09], [-2.22, 2.81, 31.87], [-5.58, 5.56, 32.19], [-1.09, 5.54, 31.86], [-3.47, 7.53, 31.56], [1.65, 5.19, 30.71], [-3.36, 4.96, 30.51], [-4.83, 6.39, 30.38], [-1.45, 4.14, 30.46], [0.27, 3.28, 30.98], [-1.39, 7.48, 30.54], [-0.27, 5.4, 29.24], [0.34, 0.64, 29.29]], "relaxed_positions_A": [[-1.6, 6.56, 7.45], [-3.2, 5.61, 6.98], [-3.2, 4.53, 8.69], [-4.8, 3.43, 8.72], [-1.6, 6.79, 10.33], [-3.2, 5.66, 10.31], [-3.2, 4.53, 11.92], [-1.6, 7.92, 11.92], [-1.6, 6.79, 13.52], [-3.2, 5.66, 13.52], [-3.2, 4.53, 15.12], [-4.8, 3.4, 15.12], [-1.6, 6.79, 16.72], [-3.2, 5.66, 16.72], [-3.2, 4.53, 18.32], [-4.8, 3.4, 18.32], [-1.6, 6.79, 19.92], [-3.2, 5.66, 19.92], [-3.2, 4.53, 21.52], [-4.8, 3.4, 21.52], [-1.6, 6.79, 23.1], [-3.2, 5.66, 23.12], [-3.21, 4.51, 24.71], [-1.6, 7.91, 24.69], [-1.58, 6.74, 26.23], [-3.21, 5.7, 26.31], [-3.2, 4.29, 27.56], [-1.62, 7.87, 27.78], [-4.8, 6.56, 7.45], [0.0, 1.09, 6.98], [0.0, 0.0, 8.69], [1.6, 3.43, 8.72], [-4.8, 6.79, 10.33], [0.0, 1.13, 10.31], [0.0, 0.0, 11.92], [1.6, 3.4, 11.92], [1.6, 2.26, 13.52], [0.0, 1.13, 13.52], [0.0, 0.0, 15.12], [1.6, 3.4, 15.12], [1.6, 2.26, 16.72], [0.0, 1.13, 16.72], [0.0, 0.0, 18.32], [1.6, 3.4, 18.32], [1.6, 2.26, 19.92], [0.0, 1.13, 19.92], [0.0, 0.0, 21.52], [1.6, 3.4, 21.52], [1.61, 2.27, 23.14], [0.01, 1.14, 23.14], [0.01, 0.01, 24.75], [1.61, 3.41, 24.75], [1.59, 2.32, 26.38], [0.01, 1.16, 26.37], [-6.33, 4.56, 27.99], [1.63, 3.41, 28.05], [-1.6, 2.03, 7.45], [0.0, 5.61, 6.98], [0.0, 4.53, 8.69], [-1.6, 3.43, 8.72], [-1.6, 2.26, 10.33], [0.0, 5.66, 10.31], [0.0, 4.53, 11.92], [-1.6, 3.4, 11.92], [-1.6, 2.26, 13.52], [0.0, 5.66, 13.52], [0.0, 4.53, 15.12], [-1.6, 3.4, 15.12], [-1.6, 2.26, 16.72], [0.0, 5.66, 16.72], [0.0, 4.53, 18.32], [-1.6, 3.4, 18.32], [-1.6, 2.26, 19.92], [0.0, 5.66, 19.92], [0.0, 4.53, 21.52], [-1.6, 3.4, 21.52], [-1.6, 2.26, 23.13], [0.0, 5.66, 23.13], [0.0, 4.51, 24.74], [-1.6, 3.39, 24.74], [-1.61, 2.23, 26.31], [-0.0, 5.63, 26.34], [-0.06, 4.59, 28.04], [-1.62, 3.31, 27.97], [-0.55, 5.71, 49.07], [-3.55, 7.84, 49.07], [1.6, 5.15, 48.42], [-3.46, 4.78, 48.5], [-4.6, 6.4, 48.11], [-1.55, 4.25, 48.11], [0.23, 3.22, 48.11], [-1.55, 7.49, 47.94], [-2.18, 2.53, 46.96], [0.39, 0.7, 46.96], [-1.25, 5.17, 46.37], [-3.83, 6.99, 46.37], [-0.02, 2.85, 45.56], [-4.45, 3.39, 45.43], [-3.15, 8.61, 45.23], [0.04, 6.35, 45.23], [1.32, 4.75, 45.05], [-3.13, 5.25, 44.87], [-1.88, 2.93, 44.02], [0.67, 1.13, 44.02], [-0.93, 5.66, 43.45], [-3.47, 7.46, 43.46], [1.68, 5.25, 42.57], [-3.48, 4.75, 42.46], [-4.77, 6.33, 42.26], [-1.57, 4.07, 42.26], [0.35, 3.39, 42.05], [-1.6, 7.41, 41.95], [-2.2, 2.48, 41.06], [0.35, 0.67, 41.06], [-1.26, 5.2, 40.5], [-3.8, 7.0, 40.5], [-0.0, 2.88, 39.61], [-4.45, 3.39, 39.5], [-3.16, 8.59, 39.3], [0.04, 6.33, 39.3], [1.32, 4.75, 39.09], [-3.13, 5.25, 38.99], [-1.88, 2.93, 38.1], [0.67, 1.13, 38.1], [-0.93, 5.66, 37.54], [-3.47, 7.46, 37.54], [1.68, 5.25, 36.65], [-3.48, 4.75, 36.55], [-4.77, 6.33, 36.34], [-1.57, 4.07, 36.34], [0.35, 3.39, 36.14], [-1.6, 7.41, 36.03], [-2.2, 2.48, 35.14], [0.35, 0.67, 35.14], [-1.28, 5.2, 34.63], [-3.85, 7.0, 34.56], [0.01, 2.87, 33.54], [-4.47, 3.33, 33.59], [-3.17, 8.59, 33.43], [0.03, 6.28, 33.47], [1.36, 4.78, 33.21], [-3.17, 5.25, 33.1], [-2.19, 2.83, 31.96], [-5.58, 5.51, 32.2], [-1.06, 5.52, 31.89], [-3.47, 7.49, 31.61], [1.65, 5.17, 30.74], [-3.34, 4.95, 30.49], [-4.82, 6.37, 30.39], [-1.43, 4.13, 30.48], [0.27, 3.24, 31.01], [-1.4, 7.47, 30.57], [-0.25, 5.39, 29.27], [0.34, 0.64, 29.3]], "largest_force_eV_per_A": 0.064}, "notes_on_the_results": {"warnings": ["In the slab of LaScO₃, the elements' potentials have shifted from the bulk's by amounts that differ by 0.26 eV, and their mean places its edges.", "The joined cell has rearranged, moving an atom of O in LaScO₃ by 2.0 Å, and another search could end elsewhere."]}, "run_times": ["structure search with the learned potential PET-MAD and D3 (154 atoms): 550 s on 16 vCPUs (AMD EPYC).", "r²SCAN+rVV10 potentials and edges of a bulk crystal in our DFT code, 2 runs (2 to 20 atoms): 6 to 11 s each on 16 vCPUs (AMD EPYC, Intel Xeon).", "HSE06 band edges of a bulk crystal in our DFT code (2 atoms): 7 s on 16 vCPUs (Intel Xeon).", "HSE06 band edges of a bulk crystal in our DFT code (20 atoms): 10 s on 60 vCPUs (AMD EPYC).", "r²SCAN+rVV10 relaxation of a slab in our DFT code, 3 runs (70 to 154 atoms): 40 to 355 s each on 16 vCPUs (AMD EPYC).", "r²SCAN+rVV10 single point of a slab in our DFT code, 3 runs (70 to 154 atoms): 29 to 204 s each on 16 vCPUs (AMD EPYC)."]}